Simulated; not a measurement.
{"formula": "Ba4YRu3O12", "space_group": "Cm", "property": "effective masses", "method": {"name": "r²SCAN without spin–orbit coupling or phonons, as the bare bands' conductivity masses, averaged over each edge's carriers at 300 K", "program": "The DFT code and BoltzTraP2 26.3.1"}, "notes": ["A carrier's mass is the harmonic mean over directions.", "The distance to the next band is the least at one k-point, among the states within 0.1 eV of the edge.", "The moments are held in their order, which a real crystal may have lost at 300 K. Another order, even of nearly the same energy, can halve or double a heavy mass.", "Values are capped at 50 mₑ. A heavier mass is only rough, and the interpolation's noise can make it far too light.", "The remaining notes are on the crystal's structure and ground state.", "The crystal's structure is within 0.1 Å of space group C2/m.", "r²SCAN can choose the wrong magnetic order, or give one to a crystal that really has none."], "caution": "Some of these results are doubtful; see the notes after them.", "structure": {"cell": {"a": 10.228, "b": 5.876, "c": 10.216, "beta": 108.63}, "sites": [["Ba", "2a", 0, 0, 0], ["Ba", "2a", 0.1566, 0, 0.4605], ["Ba", "2a", 0.414, 0, 0.243], ["Ba", "2a", 0.5739, 0, 0.7069], ["Y", "2a", 0.2866, 0, 0.8531], ["Ru", "2a", 0.6956, 0, 0.0932], ["Ru", "2a", 0.7858, 0, 0.3516], ["Ru", "2a", 0.8778, 0, 0.6128], ["O", "2a", 0.073, 0, 0.7093], ["O", "2a", 0.5, 0, 0.9974], ["O", "2a", 0.6786, 0, 0.49], ["O", "2a", 0.895, 0, 0.2155], ["O", "4b", 0.1664, 0.2639, 0.2288], ["O", "4b", 0.2304, 0.2646, 0.9782], ["O", "4b", 0.3431, 0.2644, 0.727], ["O", "4b", 0.4079, 0.2694, 0.4763]], "relaxed_in": "r²SCAN", "starting_structure": "a guess, made by putting other elements into another crystal's structure, and relaxing or resizing it with learned potentials"}, "values": {"electron_mass_mₑ": 8.1, "electron_masses_by_direction_mₑ": {"along b": 3.1, "along [101]": 24, "along [10−1]": "over 50"}, "electron_density_of_states_mass_mₑ": 7.5, "effective_density_of_conduction_states_at_300_K_per_cm3": 5.1e+20, "distance_to_the_next_conduction_band_of_its_spin_eV": 0.04, "hole_mass_mₑ": 22, "hole_masses_by_direction_mₑ": {"along b": 9.7, "at 7° from [101]": 37, "at 7° from [10−1]": "over 50"}, "hole_density_of_states_mass_mₑ": 9.1, "effective_density_of_valence_states_at_300_K_per_cm3": 6.9e+20, "distance_to_the_next_valence_band_of_its_spin_eV": 0.23}, "ground_state": {"method": "r²SCAN", "program": "dft", "energy_above_hull_meV_per_atom": 5, "magnetic_order": "antiferromagnetic"}, "notes_on_the_results": {"notes": ["Electrons: 3.06 mₑ along b, 24.0 along [101] and 490 along [10−1], with a harmonic mean of 8.09. Their density-of-states mass, with all bands and valleys, is 7.50 mₑ. At the edge's own wavevector, the next band of its spin lies 0.12 eV higher. Among the states within 0.1 eV of the edge, that vertical distance falls to about 0.04 eV.", "Holes: 9.71 mₑ along b, 37.3 at 7° from [101] and 110 at 7° from [10−1], with a harmonic mean of 21.6. Their density-of-states mass, with all bands and valleys, is 9.13 mₑ. At the edge's own wavevector, the next band of its spin lies 0.31 eV lower. Among the states within 0.1 eV of the edge, that vertical distance falls to about 0.23 eV.", "The gap of these bands, 0.40 eV, is well under HSE06's, 1.62, but HSE06 can overstate the gaps of such compounds, so either may be the nearer.", "The real crystal may be a metal, without these band edges.", "The magnetic cell is twice as large as the crystal's primitive cell. That folds the bands, so the next band can be the same one, brought from another wavevector.", "The remaining notes are on the crystal's structure and ground state.", "The crystal's relaxation began in space group R-3m with 20 atoms in the primitive cell, and didn't keep that symmetry.", "Without a U, the gap in r²SCAN of a compound with moments on an open d shell can be several times too narrow.", "The ground state leaves out spin–orbit coupling, which is strong on Ru, and can change or remove the moments, and with them the order and any gap."], "on_the_method": {"known_error": "We have no test on magnets or on bands as narrow as its electrons' and holes', whose masses depend strongly on the functional, and whose real carriers often hop as small polarons."}}, "run_times": {"this_property": ["r²SCAN single point with band energies, 5 runs (40 atoms, 80 k-points, spin-polarised): from 64 s (bands at 1 k-point) to 10 min (bands at 320 k-points) on 16 vCPUs (AMD EPYC), summing to 26 min.", "BoltzTraP2, band interpolation and Boltzmann transport (40 atoms, 18 bands, 129 irreducible k-points): 4 s on 4 vCPUs (AMD EPYC).", "Together these used 7.0 vCPU-hours."]}}